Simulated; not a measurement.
{"material": "Cm ScAl₃N₄(010) [wurtzite (11-20)] on I4₁/amd BaCu₂O₂(100)", "family": "junctions of semiconductors and insulators", "design": {"substrate": "BaCu2O2", "film": "ScAl3N4", "fit": 1}, "method": "One abrupt interface between two stoichiometric slabs in vacuum, at 0 K, with the film strained to the substrate. Indices are on the axes of each space group's standard setting. Each crystal was relaxed beforehand in r²SCAN+rVV10 in VASP. The learned potential PET-MAD ranked its faces and endings, and with D3 chose the arrangement, and but for magnetic metals and some other magnets set the film's thinning and inner displacements and each slab's far face, which DFT holds as they are. r²SCAN+rVV10 in our DFT code (PAW, 480 eV, dipole correction) relaxed up to 6 Å on each side of the interface, and the same atoms of each slab alone, for up to three pairs of endings. The values are those of the pair with the highest work of separation less the cost of its two cuts, which is the potential's less what the bare slabs gain in DFT. Band edges are those of the unstrained bulk crystals in HSE06, plus any spin–orbit shift from r²SCAN in VASP, lined up by the atoms' potentials in each slab's middle, and followed to the interface along any field there.", "check_against_measurements": {"summary": "The valence offsets were compared with published measurements on 103 pairs, whatever face was measured, and the conduction offsets on 40, many of them derived from measured gaps. They were 0.91 and 0.93 eV off (root mean square). Half of the valence offsets were within 0.38 eV, but 19 missed by over 1 eV, and the worst by 3.9 eV. Sorted afterwards, those with a face that is said to be made neutral by a partly filled plane, or with a warning of a field, did no better than predicting no change, and those with a gap of over 6 eV were about 1.2 eV off. The work and the dipole are unchecked. About a fifth of the library was added after this comparison: most of its magnets, ordered alloys and semimetals, every crystal of over 24 atoms, and those with Pr, Nd or a noble gas.", "properties": {"valence offset": {"bar": "missed, with a mean error in a change of 0.92 eV, against a bar of 0.35 and 1.76 for predicting no change", "least_change_taken_as_resolved": "0.95 eV"}, "conduction offset": {"bar": "missed, with a mean error in a change of 0.70 eV, against a bar of 0.35 and 1.42 for predicting no change", "least_change_taken_as_resolved": "0.95 eV"}}}, "known_limit": "Our DFT code often warns that a k-mesh, which is shifted off Γ, lacks the crystal's symmetry. For 107 bulk crystals with that warning, the HSE06 gaps were within 0.1 eV of VASP's. Its effect on the slabs is untested.", "warnings": ["ScAl₃N₄ is a small ordered cell, which stands for a crystal whose mixed atoms are usually disordered. Its gap and band edges may differ from a random one's by a few tenths of an eV.", "Nothing tests how far the two crystals would react in time, or whether this interface could be grown. Other faces, endings or oxygen contents can give very different values."], "caution": "Some of these results are doubtful; see the notes after them.", "substrate": {"formula": "BaCu2O2", "space_group": "I4_1/amd", "lattice_lengths_A": [5.693, 5.693, 10.027], "face": "(100)", "cells_in_the_ending": 1, "outer_planes_before_relaxing": "Cu, Ba₂Cu₂O₄ at 1.4 Å, Cu₂ at 2.8 Å (the cut goes through a plane of Cu₂, and leaves it partly filled, with Cu)", "on_the_relaxed_bare_face": "each element's outermost atom lies at a depth of 0.0 Å for Cu, 0.3 Å for O and 0.3 Å for Ba", "hse06_gap_eV": 2.58, "r2scan_rvv10_gap_without_spin_orbit_coupling_eV": 1.58, "spin_orbit_coupling_included": true, "bare_ionisation_energy_eV": 4.38, "bare_electron_affinity_eV": 1.79}, "film": {"formula": "ScAl3N4", "space_group": "Cm", "lattice_lengths_A": [11.554, 3.202, 5.592], "face": "(010)", "cells_in_the_ending": 1, "outer_planes_before_relaxing": "ScAl₃N₄, ScAl₃N₄ at 1.6 Å", "on_the_relaxed_bare_face": "each element's outermost atom lies at a depth of 0.0 Å for Sc, 0.1 Å for N and 0.5 Å for Al", "note": "The lattice lengths are the unstrained crystal's, and the bare levels the strained film's.", "hse06_gap_eV": 5.04, "r2scan_rvv10_gap_without_spin_orbit_coupling_eV": 4.23, "spin_orbit_coupling_included": false, "bare_ionisation_energy_eV": 6.05, "bare_electron_affinity_eV": 1.01}, "fit": "1 cell of ScAl₃N₄(010) on 1 of BaCu₂O₂(100), with [001] along [010], in 57.1 Å² and 166 atoms; the film is strained by +1.8% and −0.8% in the plane and −0.2% along its normal", "values": {"valence_offset_eV": -0.28, "conduction_offset_eV": 2.18, "work_of_separation_J_per_m2": 2.06, "shortest_distance_across_A": 1.85, "interface_dipole_eV": 1.4, "alignment": "straddling (type I), with the lower conduction edge in BaCu₂O₂ and the higher valence edge in BaCu₂O₂"}, "standard_errors": {}, "definitions": {"valence_offset_eV": "The film's valence edge less the substrate's.", "conduction_offset_eV": "The film's conduction edge less the substrate's.", "work_of_separation_J_per_m2": "The energy to part the interface into two relaxed slabs, with the film still strained.", "shortest_distance_across_A": "The shortest distance between an atom of the substrate and one of the film.", "interface_dipole_eV": "How far joining raises the film's levels against the substrate's, from where a common vacuum level puts them."}, "search": ["the learned potential PET-MAD, with D3's dispersion, relaxed 32 placings, and has a work of separation of 2.14 J/m² for this one", "BaCu₂O₂ ends, before relaxing and in one cell of its face, in Cu, Ba₂Cu₂O₄ at 1.4 Å, Cu₂ at 2.8 Å (the cut goes through a plane of Cu₂, and leaves it partly filled, with Cu)", "ScAl₃N₄ ends, before relaxing and in one cell of its face, in ScAl₃N₄, ScAl₃N₄ at 1.6 Å", "ScAl₃N₄'s indices are on its ordered cell's axes, and its (010) is the (11-20) face of its parent wurtzite"], "other_endings": [], "bonding": "shortest distance across 1.85 Å (N–Cu, the film's atom first); contacts within 1.17 times their covalent radii and 0.7 Å of both atoms' shortest: N–Cu 1.8 per nm² at 1.85 Å, Al–O 3.5 per nm² at 1.86–1.89 Å, Sc–O 1.8 per nm² at 2.22 Å, N–Ba 3.5 per nm² at 2.49–2.61 Å, Sc–Cu 1.8 per nm² at 2.82 Å", "structure": {"cell_A": [[5.693, 0.0, 0.0], [0.0, 10.027, 0.0], [0.0, 0.0, 51.2]], "symbols": "Cu Ba Ba Cu Cu O O O O Cu Cu Ba Ba Cu Cu O O O O Cu Cu Ba Ba Cu Cu O O O O Cu Cu Ba Ba Cu Cu O O O O Cu Cu Ba Ba Cu Cu O O O O Cu Cu Ba Ba Cu Cu O O O O Cu Cu Ba Ba Cu Cu O O O O Cu Sc Al Al Al N N N N Sc Al Al Al N N N N Sc Al Al Al N N N N Sc Al Al Al N N N N Sc Al Al Al N N N N Sc Al Al Al N N N N Sc Al Al Al N N N N Sc Al Al Al N N N N Sc Al Al Al N N N N Sc Al Al Al N N N N Sc Al Al Al N N N N Sc Al Al Al N N N N", "substrate_atoms": 70, "positions_from_the_learned_potential_A": [[0.0, 0.52, 6.83], [2.85, 2.36, 7.2], [0.0, 5.03, 7.21], [1.42, 8.66, 7.23], [4.26, 8.65, 7.23], [5.69, 2.37, 7.21], [2.84, 4.83, 7.37], [2.84, 9.77, 7.41], [5.69, 7.54, 7.37], [2.85, 6.01, 8.73], [5.69, 1.6, 8.95], [5.69, 7.49, 10.1], [2.85, 9.96, 10.11], [4.27, 3.7, 10.05], [1.41, 3.7, 10.05], [2.85, 7.3, 10.06], [5.69, 0.15, 10.13], [5.69, 4.87, 10.06], [2.84, 2.54, 10.05], [5.69, 1.25, 11.55], [2.85, 6.27, 11.55], [2.85, 2.51, 12.98], [5.69, 5.01, 12.98], [1.42, 8.77, 12.98], [4.27, 8.77, 12.98], [5.69, 2.4, 12.98], [2.85, 5.12, 12.98], [2.85, 9.92, 12.98], [0.0, 7.62, 12.98], [2.85, 6.27, 14.4], [0.0, 1.25, 14.4], [0.0, 7.52, 15.82], [2.85, 0.0, 15.82], [4.27, 3.76, 15.82], [1.42, 3.76, 15.82], [2.85, 7.42, 15.82], [0.0, 0.1, 15.82], [5.69, 4.91, 15.82], [2.85, 2.61, 15.82], [0.0, 1.25, 17.25], [2.85, 6.27, 17.25], [2.85, 2.51, 18.67], [0.0, 5.01, 18.67], [1.42, 8.77, 18.67], [4.27, 8.77, 18.67], [5.69, 2.4, 18.67], [2.85, 5.12, 18.67], [2.85, 9.92, 18.67], [0.0, 7.62, 18.67], [2.84, 6.11, 20.23], [5.68, 1.21, 20.05], [5.69, 7.5, 21.43], [2.84, 9.96, 21.58], [4.27, 3.7, 21.44], [1.39, 3.68, 21.43], [2.83, 7.24, 21.69], [5.66, 0.06, 21.47], [5.68, 4.86, 21.4], [2.84, 2.56, 21.42], [0.04, 1.31, 22.79], [2.84, 6.4, 23.34], [2.86, 2.7, 24.24], [0.09, 5.11, 24.24], [1.36, 8.68, 24.59], [4.1, 8.47, 24.42], [0.16, 2.39, 24.26], [2.68, 5.28, 24.83], [2.78, 9.82, 24.33], [5.65, 7.56, 25.01], [5.68, 0.93, 25.39], [0.3, 5.26, 44.37], [2.08, 3.01, 43.79], [0.59, 0.47, 43.91], [1.99, 7.92, 43.89], [2.23, 4.78, 44.07], [0.43, 2.27, 44.01], [2.13, 9.67, 44.29], [0.35, 7.2, 44.01], [3.24, 0.25, 42.71], [5.12, 7.86, 42.57], [3.2, 5.39, 42.6], [5.06, 2.85, 42.56], [5.25, 9.78, 42.56], [3.22, 7.35, 42.56], [4.95, 4.72, 42.68], [3.22, 2.34, 42.51], [0.35, 5.31, 41.03], [2.3, 2.92, 40.92], [0.42, 0.37, 40.96], [2.23, 7.87, 40.94], [2.38, 4.82, 40.96], [0.4, 2.34, 40.96], [2.17, 9.75, 41.03], [0.36, 7.39, 40.94], [3.23, 0.31, 39.38], [5.15, 7.94, 39.38], [3.26, 5.39, 39.38], [5.11, 2.86, 39.38], [5.24, 9.85, 39.38], [3.26, 7.36, 39.38], [4.99, 4.72, 39.38], [3.23, 2.39, 39.38], [0.38, 5.32, 37.79], [2.31, 2.92, 37.78], [0.41, 0.37, 37.79], [2.26, 7.87, 37.78], [2.4, 4.83, 37.79], [0.41, 2.34, 37.78], [2.15, 9.74, 37.79], [0.38, 7.41, 37.79], [3.23, 0.31, 36.19], [5.15, 7.94, 36.19], [3.26, 5.39, 36.19], [5.11, 2.86, 36.19], [5.24, 9.85, 36.19], [3.26, 7.36, 36.19], [4.99, 4.72, 36.19], [3.23, 2.39, 36.19], [0.38, 5.32, 34.59], [2.31, 2.92, 34.59], [0.41, 0.37, 34.59], [2.26, 7.87, 34.59], [2.4, 4.83, 34.59], [0.41, 2.34, 34.59], [2.15, 9.74, 34.59], [0.38, 7.41, 34.59], [3.23, 0.31, 32.99], [5.15, 7.94, 32.99], [3.26, 5.39, 32.99], [5.11, 2.86, 32.99], [5.24, 9.85, 32.99], [3.26, 7.36, 32.99], [4.99, 4.72, 32.99], [3.23, 2.39, 32.99], [0.38, 5.33, 31.38], [2.3, 2.93, 31.41], [0.42, 0.37, 31.41], [2.26, 7.87, 31.41], [2.39, 4.83, 31.39], [0.41, 2.34, 31.42], [2.16, 9.74, 31.38], [0.39, 7.4, 31.42], [3.23, 0.31, 29.76], [5.15, 7.91, 29.83], [3.24, 5.38, 29.77], [5.08, 2.87, 29.88], [5.23, 9.82, 29.85], [3.26, 7.34, 29.84], [4.99, 4.73, 29.76], [3.21, 2.4, 29.84], [0.36, 5.28, 28.1], [2.26, 2.89, 28.22], [0.41, 0.37, 28.28], [2.28, 7.84, 28.25], [2.38, 4.81, 28.12], [0.39, 2.33, 28.3], [2.12, 9.71, 28.18], [0.42, 7.36, 28.24], [3.14, 0.1, 26.48], [5.14, 7.96, 26.77], [3.28, 5.55, 26.57], [4.84, 2.85, 26.98], [5.18, 9.83, 26.76], [3.36, 7.41, 26.79], [4.92, 4.6, 26.53], [3.17, 2.15, 26.77]], "relaxed_positions_A": [[0.0, 0.52, 6.83], [2.85, 2.36, 7.2], [0.0, 5.03, 7.21], [1.42, 8.66, 7.23], [4.26, 8.65, 7.23], [5.69, 2.37, 7.21], [2.84, 4.83, 7.37], [2.84, 9.77, 7.41], [5.69, 7.54, 7.37], [2.85, 6.01, 8.73], [5.69, 1.6, 8.95], [5.69, 7.49, 10.1], [2.85, 9.96, 10.11], [4.27, 3.7, 10.05], [1.41, 3.7, 10.05], [2.85, 7.3, 10.06], [5.69, 0.15, 10.13], [5.69, 4.87, 10.06], [2.84, 2.54, 10.05], [5.69, 1.25, 11.55], [2.85, 6.27, 11.55], [2.85, 2.51, 12.98], [5.69, 5.01, 12.98], [1.42, 8.77, 12.98], [4.27, 8.77, 12.98], [5.69, 2.4, 12.98], [2.85, 5.12, 12.98], [2.85, 9.92, 12.98], [0.0, 7.62, 12.98], [2.85, 6.27, 14.4], [0.0, 1.25, 14.4], [0.0, 7.52, 15.82], [2.85, 0.0, 15.82], [4.27, 3.76, 15.82], [1.42, 3.76, 15.82], [2.85, 7.42, 15.82], [0.0, 0.1, 15.82], [5.69, 4.91, 15.82], [2.85, 2.61, 15.82], [0.0, 1.25, 17.25], [2.85, 6.27, 17.25], [2.85, 2.51, 18.67], [0.0, 5.01, 18.67], [1.42, 8.77, 18.67], [4.27, 8.77, 18.67], [5.69, 2.4, 18.67], [2.85, 5.12, 18.67], [2.85, 9.92, 18.67], [0.0, 7.62, 18.67], [2.85, 6.11, 20.22], [5.69, 1.2, 20.05], [5.69, 7.48, 21.48], [2.84, 9.95, 21.6], [4.27, 3.69, 21.42], [1.4, 3.68, 21.41], [2.86, 7.23, 21.69], [5.67, 0.04, 21.45], [5.68, 4.85, 21.38], [2.84, 2.56, 21.41], [0.04, 1.29, 22.78], [2.83, 6.4, 23.34], [2.87, 2.71, 24.24], [0.08, 5.11, 24.22], [1.35, 8.68, 24.57], [4.08, 8.47, 24.41], [0.16, 2.39, 24.22], [2.67, 5.29, 24.83], [2.78, 9.83, 24.3], [5.64, 7.57, 24.99], [5.68, 0.94, 25.37], [0.3, 5.27, 44.38], [2.08, 3.02, 43.8], [0.59, 0.47, 43.92], [1.99, 7.93, 43.9], [2.23, 4.78, 44.08], [0.44, 2.28, 44.02], [2.14, 9.67, 44.3], [0.36, 7.2, 44.02], [3.24, 0.26, 42.72], [5.12, 7.87, 42.58], [3.2, 5.4, 42.61], [5.07, 2.86, 42.57], [5.25, 9.79, 42.57], [3.22, 7.36, 42.57], [4.96, 4.73, 42.69], [3.23, 2.35, 42.53], [0.36, 5.32, 41.05], [2.3, 2.92, 40.93], [0.42, 0.38, 40.97], [2.24, 7.87, 40.95], [2.38, 4.83, 40.97], [0.4, 2.35, 40.97], [2.17, 9.75, 41.04], [0.36, 7.39, 40.96], [3.23, 0.32, 39.39], [5.16, 7.94, 39.39], [3.26, 5.39, 39.39], [5.11, 2.86, 39.39], [5.25, 9.85, 39.39], [3.26, 7.36, 39.39], [5.0, 4.73, 39.39], [3.23, 2.4, 39.39], [0.38, 5.33, 37.8], [2.31, 2.93, 37.8], [0.41, 0.38, 37.8], [2.26, 7.88, 37.8], [2.4, 4.84, 37.8], [0.42, 2.35, 37.8], [2.15, 9.74, 37.8], [0.38, 7.41, 37.8], [3.23, 0.32, 36.2], [5.16, 7.94, 36.2], [3.26, 5.39, 36.2], [5.11, 2.86, 36.2], [5.25, 9.85, 36.2], [3.26, 7.36, 36.2], [5.0, 4.73, 36.2], [3.23, 2.4, 36.2], [0.38, 5.33, 34.6], [2.31, 2.93, 34.6], [0.41, 0.38, 34.6], [2.26, 7.88, 34.6], [2.4, 4.84, 34.6], [0.42, 2.35, 34.6], [2.15, 9.74, 34.6], [0.38, 7.41, 34.6], [3.23, 0.32, 33.0], [5.16, 7.94, 33.0], [3.26, 5.39, 33.0], [5.11, 2.86, 33.0], [5.25, 9.85, 33.0], [3.26, 7.36, 33.0], [5.0, 4.73, 33.0], [3.23, 2.4, 33.0], [0.37, 5.32, 31.38], [2.31, 2.93, 31.42], [0.42, 0.38, 31.42], [2.26, 7.87, 31.42], [2.39, 4.83, 31.39], [0.41, 2.35, 31.42], [2.16, 9.76, 31.39], [0.39, 7.39, 31.42], [3.23, 0.31, 29.76], [5.16, 7.91, 29.83], [3.24, 5.4, 29.77], [5.08, 2.87, 29.88], [5.24, 9.82, 29.85], [3.27, 7.35, 29.85], [5.0, 4.74, 29.76], [3.21, 2.4, 29.84], [0.36, 5.29, 28.09], [2.27, 2.9, 28.23], [0.41, 0.38, 28.28], [2.28, 7.85, 28.25], [2.38, 4.81, 28.12], [0.39, 2.34, 28.3], [2.12, 9.72, 28.18], [0.42, 7.36, 28.24], [3.13, 0.11, 26.48], [5.14, 7.97, 26.77], [3.28, 5.55, 26.56], [4.85, 2.84, 26.97], [5.18, 9.84, 26.75], [3.37, 7.41, 26.79], [4.92, 4.6, 26.51], [3.17, 2.15, 26.78]], "largest_force_eV_per_A": 0.064}, "notes_on_the_results": {"warnings": ["BaCu₂O₂'s bare levels, and so the dipole, are those of its partly filled plane, and may be far from a real surface's. So may the line-up, where the crystals hardly bond.", "Alone, the slab of BaCu₂O₂ has rearranged, moving an atom of Cu by 1.3 Å. Its bare levels are that slab's, and the work is measured against it."]}, "run_times": ["structure search with the learned potential PET-MAD and D3 (166 atoms): 385 s on 16 vCPUs (AMD EPYC).", "r²SCAN+rVV10 potentials and edges of a bulk crystal in our DFT code, 2 runs (8 to 10 atoms): 4 to 6 s each on 16 vCPUs (AMD EPYC).", "HSE06 band edges of a bulk crystal in our DFT code, 2 runs (8 to 10 atoms): 7 to 8 s each on 16 vCPUs (AMD EPYC).", "r²SCAN+rVV10 relaxation of a slab in our DFT code, 3 runs (70 to 166 atoms): 59 to 511 s each on 16 vCPUs (AMD EPYC, Intel Xeon).", "r²SCAN+rVV10 single point of a slab in our DFT code, 3 runs (70 to 166 atoms): 32 to 299 s each on 16 vCPUs (AMD EPYC, Intel Xeon)."]}